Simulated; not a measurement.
{"formula": "Hf2O(AsO4)2", "space_group": "C2/m", "property": "Bader charges", "method": {"name": "r²SCAN, with Bader's analysis of the density", "program": "our DFT code", "known_error": "In our tests on over 100 crystals, our DFT code's and VASP's mean charges of an element differed by 0.01 e in the median, and by about 0.3 e at most, in perchlorates, where our DFT code's match a calculation with all the electrons."}, "notes": ["Sites are numbered by element in the order of the structure's list, and are given only where an element's atoms differ by 0.05 e or more.", "A Bader charge is not an oxidation state: in a salt it's usually smaller, and in an alloy it also counts how the atoms share the space.", "Our own script averages the atoms' charges, and gives any maximum of the density on a bond between two like atoms of a non-metal or metalloid to those atoms.", "The values leave out spin–orbit coupling.", "The remaining notes are on the crystal's structure and ground state.", "The gap in r²SCAN is typically 20 to 30% too narrow, by our tests."], "values": {"mean_charges_e": {"Hf": 2.8, "As": 2.92, "O": -1.27}, "charges_of_unlike_sites_e": {"O1": -1.32, "O2": -1.27, "O3": -1.31, "O4": -1.27, "O5": -1.26, "O6": -1.26, "O7": -1.24}, "mean_basin_volumes_Å3": {"Hf": 10.0, "As": 7.7, "O": 16.2}}, "structure": {"cell": {"a": 13.953, "b": 6.828, "c": 10.357, "beta": 132.37}, "sites": [["Hf", "4i", 0.0448, 0, 0.3603], ["Hf", "4i", 0.1496, 0, 0.0937], ["As", "4i", 0.2513, 0, 0.8386], ["As", "4i", 0.3736, 0, 0.5437], ["O", "4i", 0.0421, 0, 0.1569], ["O", "4i", 0.1113, 0, 0.6242], ["O", "4i", 0.168, 0, 0.9058], ["O", "4i", 0.2446, 0, 0.5271], ["O", "4i", 0.3222, 0, 0.3429], ["O", "8j", 0.0363, 0.2998, 0.3498], ["O", "8j", 0.1588, 0.3012, 0.0952]], "relaxed_in": "r²SCAN", "starting_structure": "a guess, made by putting other elements into another crystal's structure, and relaxing or resizing it with learned potentials"}, "ground_state": {"method": "r²SCAN", "program": "our DFT code", "energy_above_hull_meV_per_atom": 0, "magnetic_order": "none"}, "run_times": {"this_property": ["Our DFT code, r²SCAN single point with Bader charges (26 atoms, 108 k-points): 19 s on 16 vCPUs (AMD EPYC)."]}}